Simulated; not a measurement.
{"property": "nucleation of a metal on a surface: a small cluster, flat against heaped", "metal": "Fe", "atoms": 2, "substrate": "monolayer WS₂", "series": ["Fe clusters on monolayer WS₂, by the number of atoms", "Clusters of 2 atoms on monolayer WS₂, by the metal", "Clusters of 2 Fe atoms, by the substrate"], "slab": "It's one free-standing layer. Its cell has 48 atoms.", "method": "Plane-wave PAW DFT, with a dipole correction, a 2×2 k-mesh and 0.03 eV of Gaussian smearing, from which the energies are extrapolated to none. r²SCAN+rVV10 (cutoff 510 eV) chose the structures. PBEsol (420 eV) and rev-vdW-DF2 (420 eV) relaxed those again wherever they give a value, with no wider search. Each of these has its own lattice constant. HSE06+D3(BJ) (420 eV) gives single points on r²SCAN+rVV10's structures. In the DFT code each final energy had a search for lower electronic states with collinear spins, which doesn't try every magnetic order. There is no spin–orbit, zero-point or thermal term, and no vibrations were calculated. The free atom is in each method's lowest state, which needn't be the real atom's.", "search": "The learned potentials PET-MAD-S v1.6.0 and PET-OMat-S v1.0.0 (with D3) and a third one relaxed 350 random, grown and altered starts, and any that split or came within 4.3 Å of its periodic image was dropped. r²SCAN+rVV10 at 450 eV on a 1×1 k-mesh shifted off Γ began to relax 17 of their low structures, and went on with 7, of which 3 had the full settings. A potential also chose some of the relaxations' steps, but every structure here ends on DFT's own forces (at most 0.06 eV/Å, or 0.08 in the other relaxed methods).", "definitions": "A cluster is heaped if an atom sits on top of others, or stands over 1.2 Å above one and clearly further from the slab, so an upright one counts. Any other is called flat, and can be tilted, puckered or even three-dimensional. Either may be a saddle. One under which a bond of the slab has parted counts apart, as reacted. Reactions, alloying and defects weren't searched for. But for their difference, the energies are of the lower of flat and heaped, and a positive binding is a gain.", "known_errors": "This method missed our own marks against measurements. In r²SCAN+rVV10, dimers' binding on metals had a median error of 47% (0.09 eV; always guessing the measured median gives 34%), too strong in 6 of 14, with the right sign in 10 of 11 changes over 0.1 eV. Lone atoms' binding, nearly all on metals, had a median error of 26% (0.53 eV; always guessing the measured median gives 15%), too strong in 21 of 26, with the right sign in 48 of 62 changes over 0.1 eV. Whether the flat cluster of six is the lower gave the observed wetting in 50 of 59 pairs, and wrongly said 'wets' in 9 and 'does not wet' in 0, while guessing that metals alone are wetted gets 50. No nitride, silica or passivated face was among these. A search of twice the effort from another seed, on 25 random pairs of this sort, ended over 0.1 eV lower for 8 of 129 structures and as much higher for 1 (by at most 1.2 eV, or 11% of that one's binding against free atoms). It found 6 forms that the first hadn't, and missed 3. With a denser mesh (and a metal one layer thicker) or a wider sheet, the binding per atom of 12 clusters of four against free atoms moved by at most 0.09 eV (2%). Heaped less flat moved by at most 0.11 eV (10% of its mean size), but for one case whose new search missed the lowest heap, by 2.0 eV.", "doubts": ["Some of these results are doubtful; see the notes after them."], "energies_eV": {"heaped less flat, for the whole cluster (positive if flat is lower)": {"r²SCAN+rVV10": 0.15, "PBEsol": 0.73, "rev-vdW-DF2": 0.3, "HSE06+D3(BJ)": -0.21}, "binding per atom, against lone adatoms": {"r²SCAN+rVV10": 0.23, "PBEsol": 0.33, "rev-vdW-DF2": 0.3, "HSE06+D3(BJ)": 0.38}, "binding of the last atom, against a lone adatom": {"r²SCAN+rVV10": 0.46, "PBEsol": 0.65, "rev-vdW-DF2": 0.59, "HSE06+D3(BJ)": 0.76}, "energy per atom over the bulk metal": {"r²SCAN+rVV10": 3.01, "PBEsol": 2.76, "rev-vdW-DF2": 2.78}, "binding per atom, against free atoms": {"r²SCAN+rVV10": 1.88, "PBEsol": 2.89, "rev-vdW-DF2": 2.25, "HSE06+D3(BJ)": 1.16}}, "agreement_on_the_sign": {"heaped less flat, for the whole cluster (positive if flat is lower)": "the methods disagree", "binding per atom, against lone adatoms": "all 4 methods agree"}, "reacted_over_the_lowest_intact_in_r²SCAN+rVV10_eV": -2.07, "structures_in_r²SCAN+rVV10": {"surface_cell_ang": [[12.68, 0.0], [6.34, 10.98]], "flat": {"shape": "a line", "raised_atoms": 0, "distances_between_neighbours_ang": [2.64], "each_atom's_nearest_in_the_slab_ang": ["S 2.07, S 2.14, S 2.35", "S 2.07, S 2.14, S 2.35"], "heights_over_the_clean_slab's_highest_atom_but_H_ang": [1.11, 1.11], "largest_move_of_a_slab_atom_but_H_ang": 0.24, "bader_charge_e": 1.13, "atoms'_Hirshfeld_moments_muB": [2.3, 2.3], "moment_of_the_cell_muB": 4.0, "highest_filled_and_lowest_empty_level_on_the_mesh_from_the_vacuum_eV": [-4.32, -3.68], "binding_within_the_cluster_lifted_off_and_frozen_eV": 1.53, "binding_of_that_frozen_cluster_to_the_slab_eV": 2.22, "distance_to_its_periodic_image_ang": 10.0, "atoms_from_its_middle_ang": ["Fe -0.66 1.14 0.00", "Fe 0.66 -1.14 0.00"], "nearest_slab_atoms_ang": ["S -1.06 -0.61 -1.02", "S 2.40 -0.44 -1.04", "S 0.82 2.30 -1.04", "S 0.73 -3.24 -1.07", "S -2.44 2.25 -1.07", "W 0.71 -1.38 -2.67", "W -0.84 1.31 -2.67"]}, "heaped": {"shape": "a line", "raised_atoms": 1, "distances_between_neighbours_ang": [2.18], "each_atom's_nearest_in_the_slab_ang": ["S 3.80", "S 2.22, S 2.23, S 2.26"], "heights_over_the_clean_slab's_highest_atom_but_H_ang": [3.39, 1.21], "largest_move_of_a_slab_atom_but_H_ang": 0.14, "bader_charge_e": 0.53, "atoms'_Hirshfeld_moments_muB": [3.8, 2.3], "moment_of_the_cell_muB": 6.0, "highest_filled_and_lowest_empty_level_on_the_mesh_from_the_vacuum_eV": [-4.18, -3.54], "binding_within_the_cluster_lifted_off_and_frozen_eV": 1.78, "binding_of_that_frozen_cluster_to_the_slab_eV": 1.82, "distance_to_its_periodic_image_ang": 12.7, "atoms_from_its_middle_ang": ["Fe -0.01 -0.04 1.09", "Fe 0.01 0.04 -1.09"], "nearest_slab_atoms_ang": ["S -0.01 -1.87 -2.23", "S -1.67 0.97 -2.23", "S 1.70 1.00 -2.24", "W 0.01 0.04 -3.79"]}, "reacted": {"shape": "a line", "distances_between_neighbours_ang": [2.33], "each_atom's_nearest_in_the_slab_ang": ["S 2.24", "S 2.12, S 2.32, S 2.33"], "heights_over_the_clean_slab's_highest_atom_but_H_ang": [0.28, 1.33], "slab_bonds_parted": {"S–W": 3}, "largest_move_of_a_slab_atom_but_H_ang": 2.5, "bader_charge_e": 1.28, "atoms'_Hirshfeld_moments_muB": [3.0, 3.1], "moment_of_the_cell_muB": 6.0, "highest_filled_and_lowest_empty_level_on_the_mesh_from_the_vacuum_eV": [-5.55, -4.62], "distance_to_its_periodic_image_ang": 11.0, "atoms_from_its_middle_ang": ["Fe 0.00 -1.04 -0.53", "Fe 0.00 1.04 0.53"], "nearest_slab_atoms_ang": ["S 0.00 -0.73 1.69", "S -1.60 2.01 -0.85", "S 1.61 2.01 -0.85", "W -1.57 -1.65 -2.50", "W 1.58 -1.65 -2.50", "W 0.00 1.03 -2.39", "S -1.54 -3.42 -0.88", "S 1.55 -3.42 -0.88", "S -3.12 -0.74 -0.88", "S 3.12 -0.74 -0.88"]}}, "states_in_HSE06+D3(BJ)": {"flat": {"moment_of_the_cell_muB": 4.0, "highest_filled_and_lowest_empty_level_on_the_mesh_from_the_vacuum_eV": [-4.2, -3.39]}, "heaped": {"moment_of_the_cell_muB": 6.0, "highest_filled_and_lowest_empty_level_on_the_mesh_from_the_vacuum_eV": [-4.3, -3.17]}, "clean slab": {"band_edges_from_the_vacuum_on_a_3x3_mesh_through_Gamma_eV": [-6.12, -3.79]}, "D3's_part_of_heaped_less_flat_which_can_jump_with_coordination_eV": 0.32}, "lone_adatom": {"binding_against_the_free_atom_eV": {"r²SCAN+rVV10": 1.65, "PBEsol": 2.57, "rev-vdW-DF2": 1.95, "HSE06+D3(BJ)": 0.78}, "in_r²SCAN+rVV10": {"each_atom's_nearest_in_the_slab_ang": ["S 2.14, S 2.14, S 2.14"], "heights_over_the_clean_slab's_highest_atom_but_H_ang": [1.01], "largest_move_of_a_slab_atom_but_H_ang": 0.14, "bader_charge_e": 0.66, "atoms'_Hirshfeld_moments_muB": [2.3], "moment_of_the_cell_muB": 2.0, "highest_filled_and_lowest_empty_level_on_the_mesh_from_the_vacuum_eV": [-4.63, -3.61]}}, "free_atom's_unpaired_electrons": {"r²SCAN+rVV10": 4.0, "PBEsol": 4.0, "rev-vdW-DF2": 4.0, "HSE06+D3(BJ)": 4.0}, "bulk_metal_cohesive_energy_eV": {"r²SCAN+rVV10": 4.88, "PBEsol": 5.66, "rev-vdW-DF2": 5.03}, "clean_slab_in_r²SCAN+rVV10": {"band_edges_from_the_vacuum_on_a_3x3_mesh_through_Gamma_eV": [-5.95, -3.98]}, "notes_on_the_results": {"doubts": ["With 2 Fe a reacted structure lies lower in r²SCAN+rVV10, so the intact ones that the energies use are only metastable."]}, "run_times": ["relaxations with a learned potential, and not DFT, 6 runs (49 to 50 atoms): 1 to 7 s each on one shared H100.", "search for a cluster's structures on the learned potential PET-MAD-S v1.6.0, 2 runs (49 to 50 atoms): 103 to 209 s each on 8 vCPUs (AMD EPYC, Intel Xeon).", "search for a cluster's structures on the learned potential PET-OMat-S v1.0.0, 2 runs (49 to 50 atoms): 69 to 285 s each on 8 vCPUs (AMD EPYC).", "r²SCAN+rVV10 points of a first look at a cluster, in the DFT code, 10 runs (49 to 50 atoms): 139 to 607 s each on 8 vCPUs (AMD EPYC, AMD EPYC 9755, Intel Xeon).", "r²SCAN+rVV10 points of a first look at a cluster (first steps chosen on PET-MAD-S v1.6.0, corrected to them), in the DFT code, 5 runs (49 to 50 atoms): 113 to 404 s each on 8 vCPUs (AMD EPYC 9755, Intel Xeon).", "r²SCAN+rVV10 points of a first look at a cluster (first steps chosen on PET-OMat-S v1.0.0, corrected to them), in the DFT code, 7 runs (49 to 50 atoms): 168 to 457 s each on 8 vCPUs (AMD EPYC, AMD EPYC 9755, Intel Xeon).", "r²SCAN+rVV10 points that relax a cluster (first steps chosen on PET-OMat-S v1.0.0, corrected to them), in the DFT code, 4 runs (49 to 50 atoms): 34 to 1,006 s each on 8 vCPUs (AMD EPYC, Intel Xeon).", "r²SCAN+rVV10 points that relax a cluster (first steps chosen on PET-MAD-S v1.6.0, corrected to them), in the DFT code, 3 runs (49 to 50 atoms): 37 to 223 s each on 8 vCPUs (AMD EPYC, Intel Xeon).", "r²SCAN+rVV10 points that relax a cluster, in the DFT code, 3 runs (49 to 50 atoms): 225 to 452 s each on 8 vCPUs (AMD EPYC).", "r²SCAN+rVV10 points that relax a cluster, with the search for lower states (first steps chosen on PET-OMat-S v1.0.0, corrected to them), in the DFT code, 2 runs (50 atoms): 666 to 1,326 s each on 16 vCPUs (Intel Xeon).", "r²SCAN+rVV10 points that relax a cluster, with the search for lower states (first steps chosen on PET-MAD-S v1.6.0, corrected to them), in the DFT code (50 atoms): 695 s on 16 vCPUs (Intel Xeon).", "PBEsol points that relax a cluster, with the search for lower states (first steps chosen on PET-OMat-S v1.0.0, corrected to them), in the DFT code, 2 runs (50 atoms): 134 to 270 s each on 16 vCPUs (AMD EPYC).", "rev-vdW-DF2 points that relax a cluster, with the search for lower states (first steps chosen on PET-OMat-S v1.0.0, corrected to them), in the DFT code, 2 runs (50 atoms): 198 to 236 s each on 16 vCPUs (AMD EPYC, Intel Xeon).", "HSE06+D3(BJ) single point of a cluster on its slab, with the search for lower states, in the DFT code, 3 runs (49 to 50 atoms): 395 to 2,334 s each on 32 vCPUs (AMD EPYC, AMD EPYC 9755, Intel Xeon).", "r²SCAN+rVV10 single points of a cluster lifted off its slab, with the search for lower states, in the DFT code, 2 runs (2 atoms): 400 to 455 s each on 8 vCPUs (Intel Xeon).", "r²SCAN+rVV10 scan of a sheet's lattice constant in the DFT code (3 atoms): 13 s on 8 vCPUs (AMD EPYC).", "r²SCAN+rVV10 relaxation of a clean slab (48 atoms): 75 s on 16 vCPUs (AMD EPYC).", "test of whether clusters break a slab's bonds, on the learned potential PET-MAD-S v1.6.0 (52 atoms): 62 s on 4 vCPUs (AMD EPYC).", "test of whether clusters break a slab's bonds, on the learned potential PET-OMat-S v1.0.0 (52 atoms): 60 s on 4 vCPUs (AMD EPYC).", "drawing of a cluster's random starts, 14 runs (49 to 54 atoms): 2 to 4 s each on 4 vCPUs (AMD EPYC, Intel Xeon).", "r²SCAN+rVV10 points that relax a cluster, with the search for lower states, in the DFT code (49 atoms): 330 s on 16 vCPUs (AMD EPYC).", "PBEsol scan of a sheet's lattice constant in the DFT code (3 atoms): 12 s on 8 vCPUs (AMD EPYC).", "PBEsol relaxation of a clean slab, 2 runs (48 atoms): 8 to 68 s each on 16 vCPUs (AMD EPYC).", "PBEsol points that relax a cluster, with the search for lower states, in the DFT code (49 atoms): 121 s on 16 vCPUs (Intel Xeon).", "rev-vdW-DF2 scan of a sheet's lattice constant in the DFT code (3 atoms): 23 s on 8 vCPUs (AMD EPYC).", "rev-vdW-DF2 relaxation of a clean slab, 2 runs (48 atoms): 11 to 86 s each on 16 vCPUs (AMD EPYC, Intel Xeon).", "rev-vdW-DF2 points that relax a cluster, with the search for lower states, in the DFT code (49 atoms): 114 s on 16 vCPUs (AMD EPYC).", "r²SCAN+rVV10 single point of a clean slab, with the search for lower states, in the DFT code (48 atoms): 174 s on 16 vCPUs (Intel Xeon).", "r²SCAN+rVV10 states of a free atom in the DFT code (1 atoms): 74 s on 8 vCPUs (AMD EPYC).", "r²SCAN+rVV10 relaxation of a bulk metal in the DFT code (1 atoms): 10 s on 8 vCPUs (AMD EPYC).", "r²SCAN+rVV10 single point of a clean slab, for its band edges, in the DFT code (48 atoms): 8 s on one H200.", "PBEsol single point of a clean slab, with the search for lower states, in the DFT code (48 atoms): 32 s on 16 vCPUs (AMD EPYC).", "PBEsol states of a free atom in the DFT code (1 atoms): 20 s on 8 vCPUs (AMD EPYC).", "PBEsol relaxation of a bulk metal in the DFT code (1 atoms): 8 s on 8 vCPUs (AMD EPYC).", "rev-vdW-DF2 single point of a clean slab, with the search for lower states, in the DFT code (48 atoms): 40 s on 16 vCPUs (AMD EPYC).", "rev-vdW-DF2 states of a free atom in the DFT code (1 atoms): 234 s on 8 vCPUs (AMD EPYC).", "rev-vdW-DF2 relaxation of a bulk metal in the DFT code (1 atoms): 9 s on 8 vCPUs (AMD EPYC).", "HSE06+D3(BJ) single point of a clean slab, with the search for lower states, in the DFT code (48 atoms): 23 s on one H200.", "HSE06+D3(BJ) states of a free atom in the DFT code (1 atoms): 105 s on 8 vCPUs (AMD EPYC 9755).", "HSE06+D3(BJ) single point of a clean slab, for its band edges, in the DFT code (48 atoms): 8 s on one H200."]}